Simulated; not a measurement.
{"series": "Mg clusters on bare NiAl(110)", "what_changes": "the number of atoms", "about": "These values are gathered from the members' own records, and the series may have further members that aren't given here. A pair of members is compared in the methods that have both. The methods disagree on it if two put it in opposite orders, each by more than any stated margin, and it's otherwise too close to tell if one is within that margin. Signs are counted likewise. A percentage is null where the mean size is within the margin. Agreement between methods doesn't show that they're right.", "quantities": [{"quantity": "binding of the last atom, against a lone adatom, in eV", "methods_and_checks": ["Slab DFT in our DFT code, on the lowest flat and heaped clusters that a search with learned potentials and DFT found. Each semilocal method relaxed those, and any hybrid's or VASP's values are single points. A positive binding is a gain. One that breaks or much stretches a bond of the slab counts as reacted, and is used only where no other was found, or where most clusters react. A cluster is heaped if an atom sits on top of others, or stands over 1.2 Å above one and clearly further from the slab, so an upright one counts. Any other is called flat, and can be tilted, puckered or even three-dimensional. Either may be a saddle. This method missed our own marks against measurements. In r²SCAN+rVV10, dimers' binding on metals had a median error of 47% (0.09 eV; always guessing the measured median gives 34%), too strong in 6 of 14, with the right sign in 10 of 11 changes over 0.1 eV. Lone atoms' binding, nearly all on metals, had a median error of 26% (0.53 eV; always guessing the measured median gives 15%), too strong in 21 of 26, with the right sign in 48 of 62 changes over 0.1 eV. Whether the flat cluster of six is the lower gave the observed wetting in 50 of 59 pairs, and wrongly said 'wets' in 9 and 'does not wet' in 0, while guessing that metals alone are wetted gets 50. No nitride, silica or passivated face was among these. The search can miss a form's lowest cluster, and the slab, its mesh or a sheet's cell can be too small. A search of twice the effort from another seed, on 25 random pairs whose surface mostly stays intact, ended over 0.1 eV lower for 8 of 129 structures and as much higher for 1 (by at most 1.2 eV, or 11% of that one's binding against free atoms). It found 6 forms that the first hadn't, and missed 3. With a denser mesh (and a metal one layer thicker) or a wider sheet, the binding per atom of 12 clusters of four against free atoms moved by at most 0.09 eV (2%). Heaped less flat moved by at most 0.11 eV (10% of its mean size), but for one case whose new search missed the lowest heap, by 2.0 eV."], "members": [{"member": "2 atoms", "r²SCAN+rVV10": -0.06, "RPBE": 0.02}, {"member": "3 atoms", "r²SCAN+rVV10": 0.0, "RPBE": 0.12}, {"member": "4 atoms", "r²SCAN+rVV10": 0.12, "RPBE": 0.18}], "agreement": {"margin": 0.05, "RPBE against r²SCAN+rVV10": {"on_each_member's_sign": {"agree": 1, "disagree": 0, "too_close_to_tell": 2}, "on_each_pair's_order": {"agree": 3, "disagree": 0}, "mean_difference": 0.0867, "mean_absolute_difference_as_percent_of_the_mean_size": 144.4, "mean_absolute_difference_in_changes_between_members_as_percent_of_their_mean_size": 33.3}}}, {"quantity": "energy per atom over the bulk metal, in eV", "methods_and_checks": ["Slab DFT in our DFT code, on the lowest flat and heaped clusters that a search with learned potentials and DFT found. Each semilocal method relaxed those, and any hybrid's or VASP's values are single points. A positive binding is a gain. One that breaks or much stretches a bond of the slab counts as reacted, and is used only where no other was found, or where most clusters react. A cluster is heaped if an atom sits on top of others, or stands over 1.2 Å above one and clearly further from the slab, so an upright one counts. Any other is called flat, and can be tilted, puckered or even three-dimensional. Either may be a saddle. This method missed our own marks against measurements. In r²SCAN+rVV10, dimers' binding on metals had a median error of 47% (0.09 eV; always guessing the measured median gives 34%), too strong in 6 of 14, with the right sign in 10 of 11 changes over 0.1 eV. Lone atoms' binding, nearly all on metals, had a median error of 26% (0.53 eV; always guessing the measured median gives 15%), too strong in 21 of 26, with the right sign in 48 of 62 changes over 0.1 eV. Whether the flat cluster of six is the lower gave the observed wetting in 50 of 59 pairs, and wrongly said 'wets' in 9 and 'does not wet' in 0, while guessing that metals alone are wetted gets 50. No nitride, silica or passivated face was among these. The search can miss a form's lowest cluster, and the slab, its mesh or a sheet's cell can be too small. A search of twice the effort from another seed, on 25 random pairs whose surface mostly stays intact, ended over 0.1 eV lower for 8 of 129 structures and as much higher for 1 (by at most 1.2 eV, or 11% of that one's binding against free atoms). It found 6 forms that the first hadn't, and missed 3. With a denser mesh (and a metal one layer thicker) or a wider sheet, the binding per atom of 12 clusters of four against free atoms moved by at most 0.09 eV (2%). Heaped less flat moved by at most 0.11 eV (10% of its mean size), but for one case whose new search missed the lowest heap, by 2.0 eV."], "members": [{"member": "2 atoms", "r²SCAN+rVV10": -0.2, "RPBE": -0.03}, {"member": "3 atoms", "r²SCAN+rVV10": -0.21, "RPBE": -0.07}, {"member": "4 atoms", "r²SCAN+rVV10": -0.25, "RPBE": -0.1}], "agreement": {"margin": 0.04, "RPBE against r²SCAN+rVV10": {"on_each_member's_sign": {"agree": 2, "disagree": 0, "too_close_to_tell": 1}, "on_each_pair's_order": {"agree": 1, "disagree": 0, "too_close_to_tell": 2}, "mean_difference": 0.153, "mean_absolute_difference_as_percent_of_the_mean_size": 69.7, "mean_absolute_difference_in_changes_between_members_as_percent_of_their_mean_size": null}}}]}